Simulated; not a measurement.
{"series": "Single impacts of Ar at 25 eV on Si(100)-(2×1), with one H on each dimer atom, along the normal", "what_changes": "the aim", "about": "These values are gathered from the members' own records, and the series may have further members that aren't given here. A pair of members is compared in the methods that have both. The methods disagree on it if two put it in opposite orders, each by more than any stated margin, and it's otherwise too close to tell if one is within that margin. Signs are counted likewise. A percentage is null where the mean size is within the margin. Agreement between methods doesn't show that they're right.", "quantities": [{"quantity": "the share of its energy that the projectile takes away, in %", "methods_and_checks": ["Each value is from one trajectory of a neutral atom into a slab at rest, by Born–Oppenheimer dynamics in VASP in the functional that is named. It hasn't been checked against measurements. The periodic cells are small, which can change what leaves and the damage. Such cells were tested against much larger ones with Ar, on a learned potential. Where either cell lost an atom off its top, both lost as many in about 70%. The counts of broken bonds differed by 28% of their mean. Bonds are judged by distance."], "members": [{"member": "a point 0.1 Å from the highest Si atom", "note": "In r²SCAN: The Ar is reflected, and keeps 0.55 eV (2.2% of its energy). Nothing else leaves within 584 fs. Once relaxed, atoms of the slab that have moved by over 1 Å: 1 Si and 1 H (the deepest began 1.2 Å beneath the host's top). The furthest move is 4.45 Å. Bonds between its remaining atoms that are broken: 2 Si–Si and 1 Si–H. New ones: 2 Si–H and 1 Si–Si (1.62 to 2.43 Å). Its own record lists a doubt.", "r²SCAN": 2.2}, {"member": "a point 0.1 Å from the middle of the widest gap between the top atoms", "note": "In r²SCAN: The Ar hasn't left by the end, when it's 3.4 Å beneath the host's top, with 0.0 eV of kinetic energy. Nothing leaves within 551 fs. The impact reaches the slab's back, so the slab wasn't relaxed. Its own record lists a doubt.", "r²SCAN": 0.0}, {"member": "point 1 of an evenly scattered sequence", "note": "In r²SCAN: The Ar hasn't left by the end, when it's 3.4 Å beneath the host's top, with 0.0 eV of kinetic energy. Nothing leaves within 552 fs. The impact reaches the slab's back, so the slab wasn't relaxed. Its own record lists a doubt.", "r²SCAN": 0.0}, {"member": "point 2 of an evenly scattered sequence", "note": "In r²SCAN: The Ar is reflected, and keeps 0.80 eV (3.2% of its energy). Nothing else leaves within 544 fs. Once relaxed, atoms of the slab that have moved by over 1 Å: 2 Si and 2 H (the deepest began 4.0 Å beneath the host's top), of which 1 took a like atom's place. The furthest move is 9.32 Å. Bonds between its remaining atoms that are broken: 6 Si–Si and 1 Si–H. New ones: 8 Si–Si and 1 Si–H (1.51 to 2.67 Å). Its own record lists a doubt.", "r²SCAN": 3.2}]}, {"quantity": "the projectile's greatest depth beneath the host's highest atom, in Å", "methods_and_checks": ["Each value is from one trajectory of a neutral atom into a slab at rest, by Born–Oppenheimer dynamics in VASP in the functional that is named. It hasn't been checked against measurements."], "members": [{"member": "a point 0.1 Å from the highest Si atom", "note": "Its own record lists a doubt.", "r²SCAN": -0.67}, {"member": "a point 0.1 Å from the middle of the widest gap between the top atoms", "note": "Its own record lists a doubt.", "r²SCAN": 3.77}, {"member": "point 1 of an evenly scattered sequence", "note": "Its own record lists a doubt.", "r²SCAN": 3.83}, {"member": "point 2 of an evenly scattered sequence", "note": "Its own record lists a doubt.", "r²SCAN": -0.42}]}, {"quantity": "the greatest kinetic energy of any of the slab's atoms, in eV", "methods_and_checks": ["Each value is from one trajectory of a neutral atom into a slab at rest, by Born–Oppenheimer dynamics in VASP in the functional that is named. It hasn't been checked against measurements."], "members": [{"member": "a point 0.1 Å from the highest Si atom", "note": "Its own record lists a doubt.", "r²SCAN": 14.38}, {"member": "a point 0.1 Å from the middle of the widest gap between the top atoms", "note": "Its own record lists a doubt.", "r²SCAN": 12.08}, {"member": "point 1 of an evenly scattered sequence", "note": "Its own record lists a doubt.", "r²SCAN": 12.11}, {"member": "point 2 of an evenly scattered sequence", "note": "Its own record lists a doubt.", "r²SCAN": 13.46}]}, {"quantity": "the potential energy at the step with the greatest force on the projectile, in eV", "methods_and_checks": ["Single points in VASP on structures from one r²SCAN trajectory for each member, counted from the slab at rest and the projectile far away. All the methods share those structures, and what an impact leaves is partly chance, so their agreement doesn't make a jump between members a trend. No such energy has been checked against a measurement."], "members": [{"member": "a point 0.1 Å from the highest Si atom", "note": "Its own record lists a doubt.", "r²SCAN": 11.62, "r²SCAN+rVV10": 11.45, "PBEsol": 10.87, "RPBE": 12.01, "HSE06": 11.69}, {"member": "a point 0.1 Å from the middle of the widest gap between the top atoms", "note": "Its own record lists a doubt.", "r²SCAN": 13.73, "r²SCAN+rVV10": 13.55, "PBEsol": 12.86, "RPBE": 14.25}, {"member": "point 1 of an evenly scattered sequence", "note": "Its own record lists a doubt.", "r²SCAN": 13.77, "r²SCAN+rVV10": 13.59, "PBEsol": 12.89, "RPBE": 14.29}, {"member": "point 2 of an evenly scattered sequence", "note": "Its own record lists a doubt.", "r²SCAN": 10.71, "r²SCAN+rVV10": 10.55, "PBEsol": 9.95, "RPBE": 11.08}], "agreement": {"margin": 0.2, "all methods": {"on_each_member's_sign": {"agree": 4, "disagree": 0}, "on_each_pair's_order": {"agree": 5, "disagree": 0, "too_close_to_tell": 1}}, "r²SCAN+rVV10 against r²SCAN": {"on_each_member's_sign": {"agree": 4, "disagree": 0}, "on_each_pair's_order": {"agree": 5, "disagree": 0, "too_close_to_tell": 1}, "mean_difference": -0.172, "mean_absolute_difference_as_percent_of_the_mean_size": 1.4, "mean_absolute_difference_in_changes_between_members_as_percent_of_their_mean_size": 0.6}, "PBEsol against r²SCAN": {"on_each_member's_sign": {"agree": 4, "disagree": 0}, "on_each_pair's_order": {"agree": 5, "disagree": 0, "too_close_to_tell": 1}, "mean_difference": -0.815, "mean_absolute_difference_as_percent_of_the_mean_size": 6.5, "mean_absolute_difference_in_changes_between_members_as_percent_of_their_mean_size": 4.4}, "RPBE against r²SCAN": {"on_each_member's_sign": {"agree": 4, "disagree": 0}, "on_each_pair's_order": {"agree": 5, "disagree": 0, "too_close_to_tell": 1}, "mean_difference": 0.45, "mean_absolute_difference_as_percent_of_the_mean_size": 3.6, "mean_absolute_difference_in_changes_between_members_as_percent_of_their_mean_size": 5.1}}}, {"quantity": "the lasting energy of the relaxed slab and of all that left it, in eV", "methods_and_checks": ["Single points in VASP on structures from one r²SCAN trajectory for each member, counted from the slab at rest and the projectile far away. All the methods share those structures, and what an impact leaves is partly chance, so their agreement doesn't make a jump between members a trend. No such energy has been checked against a measurement. The periodic cells are small, which can change what leaves and the damage. Such cells were tested against much larger ones with Ar, on a learned potential. Where either cell lost an atom off its top, both lost as many in about 70%. The counts of broken bonds differed by 28% of their mean. Bonds are judged by distance."], "members": [{"member": "a point 0.1 Å from the highest Si atom", "note": "One k-point couples the damage to its periodic images, so each method's value includes +0.20 eV, by which a shifted 2×2 mesh changes r²SCAN's on the same structures. Its own record lists a doubt.", "r²SCAN": 3.81, "r²SCAN+rVV10": 3.76, "PBEsol": 3.33, "RPBE": 3.62}, {"member": "a point 0.1 Å from the middle of the widest gap between the top atoms", "note": "The impact reaches the slab's back, so the slab wasn't relaxed. Its own record lists a doubt."}, {"member": "point 1 of an evenly scattered sequence", "note": "The impact reaches the slab's back, so the slab wasn't relaxed. Its own record lists a doubt."}, {"member": "point 2 of an evenly scattered sequence", "note": "One k-point couples the damage to its periodic images, so each method's value includes +0.53 eV, by which a shifted 2×2 mesh changes r²SCAN's on the same structures. Its own record lists a doubt.", "r²SCAN": 7.97, "r²SCAN+rVV10": 7.88, "PBEsol": 6.77, "RPBE": 7.25}], "agreement": {"margin": 0.3, "all methods": {"on_each_member's_sign": {"agree": 2, "disagree": 0}, "on_each_pair's_order": {"agree": 1, "disagree": 0}}, "r²SCAN+rVV10 against r²SCAN": {"on_each_member's_sign": {"agree": 2, "disagree": 0}, "on_each_pair's_order": {"agree": 1, "disagree": 0}, "mean_difference": -0.07, "mean_absolute_difference_as_percent_of_the_mean_size": 1.2, "mean_absolute_difference_in_changes_between_members_as_percent_of_their_mean_size": 1.0}, "PBEsol against r²SCAN": {"on_each_member's_sign": {"agree": 2, "disagree": 0}, "on_each_pair's_order": {"agree": 1, "disagree": 0}, "mean_difference": -0.84, "mean_absolute_difference_as_percent_of_the_mean_size": 14.3, "mean_absolute_difference_in_changes_between_members_as_percent_of_their_mean_size": 17.3}, "RPBE against r²SCAN": {"on_each_member's_sign": {"agree": 2, "disagree": 0}, "on_each_pair's_order": {"agree": 1, "disagree": 0}, "mean_difference": -0.455, "mean_absolute_difference_as_percent_of_the_mean_size": 7.7, "mean_absolute_difference_in_changes_between_members_as_percent_of_their_mean_size": 12.7}}}]}